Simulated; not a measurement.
{"formula": "Y2As4O9", "space_group": "P-1", "property": "orbital make-up of the electronic states", "method": {"name": "r²SCAN, with Löwdin's projections of the states", "program": "our DFT code", "known_error": "In our tests on 61 crystals, our DFT code and VASP agreed within 0.05 eV on a centre and 1 point on a share nine times in ten, but another choice of orbitals often changes a share by 10 to 60% of itself, and typically moves a centre by 0.1 eV, or by 0.3 for an early metal's d and 0.7 for a metal's p."}, "notes": ["Our DFT code projects the states on free atoms' orbitals, made orthogonal by Löwdin's method, and our own script averages over energy, so counts and shares are approximate.", "A shell's centre is the mean energy of the middle 80% of its filled states, over all its element's atoms, and its marks are the means around their 10% and 90% points. Its count includes its share of the bonds, so a formally empty shell has one too.", "What a shell has below the lowest energy that is counted, as in the 2s bands of N, O and F, is left out, so its count can be short.", "Energies are from the valence-band top, and states are counted down to −12 eV, or −17 for As 4s. A shell may have gaps between its marks, so its centre is a mean and needn't be a level. Weight in a distant band can pull a mark far out, and the centre too.", "The shares of the highest filled and the lowest empty state are means over any states that are degenerate with them. Those within 0.3 eV can differ, since a flatter band nearby can outweigh that state.", "The rest of the states lies in shells that aren't named, such as most elements' outer s, or in no orbital, as between the atoms. Most metals' empty p shells aren't projected on, so their neighbours' counts and shares take in part of that weight.", "The d shell of Y is wide enough to take in part of the neighbours' states, so its weight in the filled states can be too high.", "The remaining notes are on the crystal's structure and ground state.", "The gap in r²SCAN is typically 20 to 30% too narrow, by our tests."], "structure": {"cell": {"a": 6.7, "b": 7.444, "c": 9.613, "alpha": 95.73, "beta": 104.07, "gamma": 104.51}, "sites": [["Y", "2i", 0.2224, 0.0318, 0.409], ["Y", "2i", 0.2565, 0.5594, 0.3813], ["As", "2i", 0.1849, 0.2714, 0.0715], ["As", "2i", 0.2433, 0.4177, 0.7112], ["As", "2i", 0.3077, 0.8525, 0.7047], ["As", "2i", 0.3212, 0.743, 0.0846], ["O", "2i", 0.014, 0.729, 0.3332], ["O", "2i", 0.1001, 0.829, 0.0004], ["O", "2i", 0.1249, 0.6041, 0.645], ["O", "2i", 0.1274, 0.966, 0.6232], ["O", "2i", 0.1774, 0.5156, 0.1223], ["O", "2i", 0.2189, 0.247, 0.2528], ["O", "2i", 0.3427, 0.3743, 0.559], ["O", "2i", 0.3745, 0.8426, 0.2644], ["O", "2i", 0.4103, 0.8296, 0.5505]], "relaxed_in": "r²SCAN", "starting_structure": "a guess, made by putting other elements into another crystal's structure, and relaxing or resizing it with learned potentials"}, "values": {"filled_shells": {"Y 4d": {"electrons_per_atom": 1.1, "centre_eV": -3.5, "lower_mark_eV": -6.1, "upper_mark_eV": -1.4}, "As 4s": {"electrons_per_atom": 1.3, "centre_eV": -6.98, "lower_mark_eV": -10.4, "upper_mark_eV": -0.6}, "As 4p": {"electrons_per_atom": 1.8, "centre_eV": -3.87, "lower_mark_eV": -6.4, "upper_mark_eV": -0.7}, "O 2p": {"electrons_per_atom": 4.9, "centre_eV": -3.14, "lower_mark_eV": -6.7, "upper_mark_eV": -1.1}}, "shares_within_0.3_eV_of_the_valence_band_top_percent": {"O 2p": 59, "As 4p": 19, "As 4s": 18, "Y 4d": 2, "the rest": 3}, "shares_within_0.3_eV_of_the_conduction_band_bottom_percent": {"As 4p": 57, "O 2p": 15, "Y 4d": 8, "As 4s": 2, "the rest": 17}, "shares_of_the_highest_filled_state_percent": {"O 2p": 57, "As 4s": 21, "As 4p": 19, "Y 4d": 1, "the rest": 2}, "shares_of_the_lowest_empty_state_percent": {"As 4p": 54, "O 2p": 15, "Y 4d": 10, "As 4s": 3, "the rest": 17}}, "ground_state": {"method": "r²SCAN", "program": "our DFT code", "energy_above_hull_meV_per_atom": 8, "magnetic_order": "none"}, "run_times": {"this_property": ["Our DFT code, r²SCAN single point with density of states (30 atoms, 48 k-points, 432-point k-mesh for the density of states): 1.7 min on 16 vCPUs (AMD EPYC)."]}}